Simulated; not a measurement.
{"series": "Thermal ALD from Mo(CO)6 and H2", "what_changes": "the film or its face", "about": "These values are gathered from the members' own records, and the series may have further members that aren't given here. A pair of members is compared in the methods that have both. The methods disagree on it if two put it in opposite orders, each by more than any stated margin, and it's otherwise too close to tell if one is within that margin. Signs are counted likewise. A percentage is null where the mean size is within the margin. Agreement between methods doesn't show that they're right.", "quantities": [{"quantity": "the lowest temperature at which the precursor by itself goes on depositing its metal, or a carbide, nitride, oxide or phosphide of it, in K", "methods_and_checks": ["Our own mean-field simulations of thermal ALD on one face of the film, every 25 °C from 50 to 650 °C, with rate constants from plane-wave DFT: rev-vdW-DF2's structures and vibrations, and each functional's single points. Doses are 10 Pa of the precursor for 2 s and 100 Pa of each co-reactant for 10 s. optB88-vdW is close kin to rev-vdW-DF2, and RPBE has no dispersion, which can give a molecule a false barrier to landing. The model has only the film's own surface and buries free carbon only where a quantity says so, so it can miss the decomposition that ends a real window. It assumes that by-products never return, so that an uphill cycle can run, that a dose of Si or B limits itself, and that just one layer of a compound film can react in a cycle, and mixes freely. It also assumes that H and a co-reactant's own species don't crowd the precursor's, though in DFT's layers they do. Many windows rest on that, so a note gives rev-vdW-DF2's value with shared crowding where it differs. Each cycle has its own list of steps, whose choice can change a carbon-bearing precursor's growth hundreds of times, and decide whether there is any. A full layer can jam, since a step's products need their whole size in it, which can give a false lack of growth. Growth can be very sensitive to those sizes: making one residue 7% smaller cut one cycle's a hundredfold, and giving fragments that differ only in H their own sizes, in place of one, moved some onsets by over 200 K, in several functionals alike. Growth counts as the film's where it's near its composition, the precursor doesn't go on depositing with its residues, and no one foreign solid stays favoured, with over one atom a nm² of its foreign elements on the face, through all the doses (in unlimited growth, the precursor's) of the last cycle, or of most of the last ones where they swing. One usually is after some dose, so a real film may be impure. Growth doesn't count as self-limited where a longer dose of the precursor, or of a co-reactant with Al or Zn, was found to raise the deposit steeply, to several layers. All four functionals put every checked deposition from a halide, a carbonyl or RuO4 too far uphill, by about half of its enthalpy's mean size, so a lack of growth, or etching, may be false even where they agree. This model missed our pass mark against published processes (70% of each outcome right, and temperatures within 50 K, better than guessing their median and 75% in order). So did an earlier version, whose cases guided its changes. It ran at its own doses, on flat faces, and is fitted to no case, but wasn't built blind to any. Growth counted, self-limited or not, at any temperature that the paper tried, unless one foreign solid stayed favoured. The figures are rev-vdW-DF2's. Its new cases are too few for a pass. Of 6 processes that grew the metal, it grew it in 3, but all of those are just old cases with one more dose. In 6 that grew an oxide or a nitride, it grew no metal, but nothing else either. For 7 precursors, its temperatures of decomposition were a mean 219 K from the published ones (42% of the absolute temperature; +162 K with its sign), or 120 K (23%; +40 K) if their carbon can become graphite, against 85 K for guessing their median. Many of the published ones are only upper bounds, and one is disputed. On the old cases, which are no test of the changes, it grew the metal in 19 of the 24 that did (RPBE in 4, and rev-vdW-DF2 in 2 if every adsorbate crowds every other), and wrongly in 3 of the 11 that didn't. It was off by 78 K (16%; +58 K) in 18 lowest reported temperatures of growth, against 47 K for guessing, and by 267 K (50%; +255 K) in 8 of decomposition, or 126 K (24%; +37 K) with graphite, against 86 K. Temperatures outside 50 to 650 °C count as those ends, and without graphite 9 of the 15 precursors didn't decompose below 650 °C. Most of the processes that grew the metal burn the ligands of Ru, Rh or Ir, and none confirms the model's growth from a chloride, or of a silicide or an aluminide. The model also missed our pass mark on published processes for Co, Cu, Ni, Pt, W and four nitrides, with no silicide or aluminide among them. They were listed beforehand, but the model was then changed after runs on closely related cycles, and a few weren't calculated. In rev-vdW-DF2 it grew the metal in 13 of 15 that did (7 if every adsorbate crowds every other, and 4 in RPBE), though two of those were only a Cu precursor's own decomposition. The count stayed at 13 until more of nitrogen's steps were added, which made it 14, but that came after these results had been seen, so the gain is no test. It grew the metal in just 2 of 12 more that had been set aside as poorer tests. It grew a conducting nitride in 2 of 10 that did, and only from 450 °C. Of 28 that gave an oxide, another nitride or nothing, it wrongly grew the conductor in 11 (4 with that crowding), and nothing in 14. With O₂ or O₃ as the only co-reactant, all 12 processes of Co, Cu, Ni and W really gave oxides, but it gave the metal in 7. It was off by a mean 122 K (23% of the absolute temperature; +89 K with its sign) in 11 lowest reported temperatures of growth, most of all on the nitrides, against 79 K for guessing their median. In 11 temperatures of decomposition, many only bounds and none on Cu or Ni, it was off by 264 K (51%; +264 K), or 135 K (26%; +84 K) with graphite, against 66 K. Those figures count as 650 °C the 2 that didn't grow below that, and the 7 that didn't decompose (1 with graphite)."], "members": [{"member": "Mo(110)", "note": "Perhaps lower in RPBE. The precursor's carbon has no sink in the model's main runs, so any that stays shuts the face, and limits the growth by assumption. A lack of deposition by the precursor alone, or a window's upper end, is therefore no sign that it's stable. In the other limit, if its carbon can also become graphite with no barrier, which may be too easy, the precursor alone first goes on depositing at 125 °C in rev-vdW-DF2. Only bare C atoms and chains become graphite, so any other fragments can jam the face, and delay that by over 100 K.", "rev-vdW-DF2": 398.0, "r²SCAN+rVV10": 423.0, "optB88-vdW": 398.0, "RPBE": 323.0}, {"member": "Mo(111)", "note": "The precursor's carbon has no sink in the model's main runs, so any that stays shuts the face, and limits the growth by assumption. A lack of deposition by the precursor alone, or a window's upper end, is therefore no sign that it's stable. In the other limit, if its carbon can also become graphite with no barrier, which may be too easy, the precursor alone first goes on depositing at 100 °C in rev-vdW-DF2. Only bare C atoms and chains become graphite, so any other fragments can jam the face, and delay that by over 100 K. In r²SCAN+rVV10 the equations couldn't be integrated at some temperatures up to 400 °C, which count as giving no growth.", "rev-vdW-DF2": 373.0, "r²SCAN+rVV10": 373.0, "optB88-vdW": 373.0, "RPBE": 498.0}, {"member": "Mo(321)", "note": "Perhaps lower in RPBE. In the model all sites are alike, and each fragment and top has the best place that was found, so on this face every site can act as the step's edge, and the terraces have no paths of their own. The precursor's carbon has no sink in the model's main runs, so any that stays shuts the face, and limits the growth by assumption. A lack of deposition by the precursor alone, or a window's upper end, is therefore no sign that it's stable. In the other limit, if its carbon can also become graphite with no barrier, which may be too easy, the precursor alone first goes on depositing at 100 °C in rev-vdW-DF2. Only bare C atoms and chains become graphite, so any other fragments can jam the face, and delay that by over 100 K. Near or below the simulated amounts of C*, DFT's layers rebuild the face or react, so their saturation is unsure, and a real face may go on reacting.", "rev-vdW-DF2": 373.0, "r²SCAN+rVV10": 423.0, "optB88-vdW": 373.0, "RPBE": 323.0}], "agreement": {"margin": 25.0, "all methods but RPBE": {"on_each_member's_sign": {"agree": 3, "disagree": 0}, "on_each_pair's_order": {"agree": 0, "disagree": 0, "too_close_to_tell": 3}}, "all methods": {"on_each_member's_sign": {"agree": 3, "disagree": 0}, "on_each_pair's_order": {"agree": 0, "disagree": 2, "too_close_to_tell": 1}}, "r²SCAN+rVV10 against rev-vdW-DF2": {"on_each_member's_sign": {"agree": 3, "disagree": 0}, "on_each_pair's_order": {"agree": 0, "disagree": 0, "too_close_to_tell": 3}, "mean_difference": 25.0, "mean_absolute_difference_as_percent_of_the_mean_size": 6.6, "mean_absolute_difference_in_changes_between_members_as_percent_of_their_mean_size": null}, "optB88-vdW against rev-vdW-DF2": {"on_each_member's_sign": {"agree": 3, "disagree": 0}, "on_each_pair's_order": {"agree": 0, "disagree": 0, "too_close_to_tell": 3}, "mean_difference": 0.0, "mean_absolute_difference_as_percent_of_the_mean_size": 0.0, "mean_absolute_difference_in_changes_between_members_as_percent_of_their_mean_size": null}, "RPBE against rev-vdW-DF2": {"on_each_member's_sign": {"agree": 3, "disagree": 0}, "on_each_pair's_order": {"agree": 0, "disagree": 0, "too_close_to_tell": 3}, "mean_difference": 0.0, "mean_absolute_difference_as_percent_of_the_mean_size": 21.9, "mean_absolute_difference_in_changes_between_members_as_percent_of_their_mean_size": null}}}, {"quantity": "the lowest temperature at which one dose of the precursor by itself leaves a C atom a nm² in broken ligands, in K", "methods_and_checks": ["Our own mean-field simulations of thermal ALD on one face of the film, every 25 °C from 50 to 650 °C, with rate constants from plane-wave DFT: rev-vdW-DF2's structures and vibrations, and each functional's single points. Doses are 10 Pa of the precursor for 2 s and 100 Pa of each co-reactant for 10 s. optB88-vdW is close kin to rev-vdW-DF2, and RPBE has no dispersion, which can give a molecule a false barrier to landing. The model has only the film's own surface and buries free carbon only where a quantity says so, so it can miss the decomposition that ends a real window. It assumes that by-products never return, so that an uphill cycle can run, that a dose of Si or B limits itself, and that just one layer of a compound film can react in a cycle, and mixes freely. It also assumes that H and a co-reactant's own species don't crowd the precursor's, though in DFT's layers they do. Many windows rest on that, so a note gives rev-vdW-DF2's value with shared crowding where it differs. Each cycle has its own list of steps, whose choice can change a carbon-bearing precursor's growth hundreds of times, and decide whether there is any. A full layer can jam, since a step's products need their whole size in it, which can give a false lack of growth. Growth can be very sensitive to those sizes: making one residue 7% smaller cut one cycle's a hundredfold, and giving fragments that differ only in H their own sizes, in place of one, moved some onsets by over 200 K, in several functionals alike. Growth counts as the film's where it's near its composition, the precursor doesn't go on depositing with its residues, and no one foreign solid stays favoured, with over one atom a nm² of its foreign elements on the face, through all the doses (in unlimited growth, the precursor's) of the last cycle, or of most of the last ones where they swing. One usually is after some dose, so a real film may be impure. Growth doesn't count as self-limited where a longer dose of the precursor, or of a co-reactant with Al or Zn, was found to raise the deposit steeply, to several layers. All four functionals put every checked deposition from a halide, a carbonyl or RuO4 too far uphill, by about half of its enthalpy's mean size, so a lack of growth, or etching, may be false even where they agree. This model missed our pass mark against published processes (70% of each outcome right, and temperatures within 50 K, better than guessing their median and 75% in order). So did an earlier version, whose cases guided its changes. It ran at its own doses, on flat faces, and is fitted to no case, but wasn't built blind to any. Growth counted, self-limited or not, at any temperature that the paper tried, unless one foreign solid stayed favoured. The figures are rev-vdW-DF2's. Its new cases are too few for a pass. Of 6 processes that grew the metal, it grew it in 3, but all of those are just old cases with one more dose. In 6 that grew an oxide or a nitride, it grew no metal, but nothing else either. For 7 precursors, its temperatures of decomposition were a mean 219 K from the published ones (42% of the absolute temperature; +162 K with its sign), or 120 K (23%; +40 K) if their carbon can become graphite, against 85 K for guessing their median. Many of the published ones are only upper bounds, and one is disputed. On the old cases, which are no test of the changes, it grew the metal in 19 of the 24 that did (RPBE in 4, and rev-vdW-DF2 in 2 if every adsorbate crowds every other), and wrongly in 3 of the 11 that didn't. It was off by 78 K (16%; +58 K) in 18 lowest reported temperatures of growth, against 47 K for guessing, and by 267 K (50%; +255 K) in 8 of decomposition, or 126 K (24%; +37 K) with graphite, against 86 K. Temperatures outside 50 to 650 °C count as those ends, and without graphite 9 of the 15 precursors didn't decompose below 650 °C. Most of the processes that grew the metal burn the ligands of Ru, Rh or Ir, and none confirms the model's growth from a chloride, or of a silicide or an aluminide. The model also missed our pass mark on published processes for Co, Cu, Ni, Pt, W and four nitrides, with no silicide or aluminide among them. They were listed beforehand, but the model was then changed after runs on closely related cycles, and a few weren't calculated. In rev-vdW-DF2 it grew the metal in 13 of 15 that did (7 if every adsorbate crowds every other, and 4 in RPBE), though two of those were only a Cu precursor's own decomposition. The count stayed at 13 until more of nitrogen's steps were added, which made it 14, but that came after these results had been seen, so the gain is no test. It grew the metal in just 2 of 12 more that had been set aside as poorer tests. It grew a conducting nitride in 2 of 10 that did, and only from 450 °C. Of 28 that gave an oxide, another nitride or nothing, it wrongly grew the conductor in 11 (4 with that crowding), and nothing in 14. With O₂ or O₃ as the only co-reactant, all 12 processes of Co, Cu, Ni and W really gave oxides, but it gave the metal in 7. It was off by a mean 122 K (23% of the absolute temperature; +89 K with its sign) in 11 lowest reported temperatures of growth, most of all on the nitrides, against 79 K for guessing their median. In 11 temperatures of decomposition, many only bounds and none on Cu or Ni, it was off by 264 K (51%; +264 K), or 135 K (26%; +84 K) with graphite, against 66 K. Those figures count as 650 °C the 2 that didn't grow below that, and the 7 that didn't decompose (1 with graphite)."], "members": [{"member": "Mo(110)", "note": "The precursor's carbon has no sink in the model's main runs, so any that stays shuts the face, and limits the growth by assumption. A lack of deposition by the precursor alone, or a window's upper end, is therefore no sign that it's stable. In the other limit, if its carbon can also become graphite with no barrier, which may be too easy, the precursor alone first goes on depositing at 125 °C in rev-vdW-DF2. Only bare C atoms and chains become graphite, so any other fragments can jam the face, and delay that by over 100 K.", "rev-vdW-DF2": 473.0, "r²SCAN+rVV10": 523.0, "optB88-vdW": 448.0, "RPBE": 398.0}, {"member": "Mo(111)", "note": "The precursor's carbon has no sink in the model's main runs, so any that stays shuts the face, and limits the growth by assumption. A lack of deposition by the precursor alone, or a window's upper end, is therefore no sign that it's stable. In the other limit, if its carbon can also become graphite with no barrier, which may be too easy, the precursor alone first goes on depositing at 100 °C in rev-vdW-DF2. Only bare C atoms and chains become graphite, so any other fragments can jam the face, and delay that by over 100 K. In r²SCAN+rVV10 the equations couldn't be integrated at some temperatures up to 400 °C, which count as giving no growth.", "rev-vdW-DF2": 373.0, "r²SCAN+rVV10": 373.0, "optB88-vdW": 373.0, "RPBE": 398.0}, {"member": "Mo(321)", "note": "Perhaps lower in RPBE. In the model all sites are alike, and each fragment and top has the best place that was found, so on this face every site can act as the step's edge, and the terraces have no paths of their own. The precursor's carbon has no sink in the model's main runs, so any that stays shuts the face, and limits the growth by assumption. A lack of deposition by the precursor alone, or a window's upper end, is therefore no sign that it's stable. In the other limit, if its carbon can also become graphite with no barrier, which may be too easy, the precursor alone first goes on depositing at 100 °C in rev-vdW-DF2. Only bare C atoms and chains become graphite, so any other fragments can jam the face, and delay that by over 100 K. Near or below the simulated amounts of C*, DFT's layers rebuild the face or react, so their saturation is unsure, and a real face may go on reacting.", "rev-vdW-DF2": 348.0, "r²SCAN+rVV10": 373.0, "optB88-vdW": 348.0, "RPBE": 323.0}], "agreement": {"margin": 25.0, "all methods but RPBE": {"on_each_member's_sign": {"agree": 3, "disagree": 0}, "on_each_pair's_order": {"agree": 2, "disagree": 0, "too_close_to_tell": 1}}, "all methods": {"on_each_member's_sign": {"agree": 3, "disagree": 0}, "on_each_pair's_order": {"agree": 1, "disagree": 0, "too_close_to_tell": 2}}, "r²SCAN+rVV10 against rev-vdW-DF2": {"on_each_member's_sign": {"agree": 3, "disagree": 0}, "on_each_pair's_order": {"agree": 2, "disagree": 0, "too_close_to_tell": 1}, "mean_difference": 25.0, "mean_absolute_difference_as_percent_of_the_mean_size": 6.3, "mean_absolute_difference_in_changes_between_members_as_percent_of_their_mean_size": 40.0}, "optB88-vdW against rev-vdW-DF2": {"on_each_member's_sign": {"agree": 3, "disagree": 0}, "on_each_pair's_order": {"agree": 2, "disagree": 0, "too_close_to_tell": 1}, "mean_difference": -8.33, "mean_absolute_difference_as_percent_of_the_mean_size": 2.1, "mean_absolute_difference_in_changes_between_members_as_percent_of_their_mean_size": 20.0}, "RPBE against rev-vdW-DF2": {"on_each_member's_sign": {"agree": 3, "disagree": 0}, "on_each_pair's_order": {"agree": 1, "disagree": 0, "too_close_to_tell": 2}, "mean_difference": -25.0, "mean_absolute_difference_as_percent_of_the_mean_size": 10.5, "mean_absolute_difference_in_changes_between_members_as_percent_of_their_mean_size": 80.0}}}, {"quantity": "the lowest temperature at which the precursor by itself goes on depositing if its carbon can also become graphite with no barrier, in K", "methods_and_checks": ["Our own mean-field simulations of thermal ALD on one face of the film, every 25 °C from 50 to 650 °C, with rate constants from plane-wave DFT: rev-vdW-DF2's structures and vibrations, and each functional's single points. Doses are 10 Pa of the precursor for 2 s and 100 Pa of each co-reactant for 10 s. optB88-vdW is close kin to rev-vdW-DF2, and RPBE has no dispersion, which can give a molecule a false barrier to landing. The model has only the film's own surface and buries free carbon only where a quantity says so, so it can miss the decomposition that ends a real window. It assumes that by-products never return, so that an uphill cycle can run, that a dose of Si or B limits itself, and that just one layer of a compound film can react in a cycle, and mixes freely. It also assumes that H and a co-reactant's own species don't crowd the precursor's, though in DFT's layers they do. Many windows rest on that, so a note gives rev-vdW-DF2's value with shared crowding where it differs. Each cycle has its own list of steps, whose choice can change a carbon-bearing precursor's growth hundreds of times, and decide whether there is any. A full layer can jam, since a step's products need their whole size in it, which can give a false lack of growth. Growth can be very sensitive to those sizes: making one residue 7% smaller cut one cycle's a hundredfold, and giving fragments that differ only in H their own sizes, in place of one, moved some onsets by over 200 K, in several functionals alike. Growth counts as the film's where it's near its composition, the precursor doesn't go on depositing with its residues, and no one foreign solid stays favoured, with over one atom a nm² of its foreign elements on the face, through all the doses (in unlimited growth, the precursor's) of the last cycle, or of most of the last ones where they swing. One usually is after some dose, so a real film may be impure. Growth doesn't count as self-limited where a longer dose of the precursor, or of a co-reactant with Al or Zn, was found to raise the deposit steeply, to several layers. All four functionals put every checked deposition from a halide, a carbonyl or RuO4 too far uphill, by about half of its enthalpy's mean size, so a lack of growth, or etching, may be false even where they agree. This model missed our pass mark against published processes (70% of each outcome right, and temperatures within 50 K, better than guessing their median and 75% in order). So did an earlier version, whose cases guided its changes. It ran at its own doses, on flat faces, and is fitted to no case, but wasn't built blind to any. Growth counted, self-limited or not, at any temperature that the paper tried, unless one foreign solid stayed favoured. The figures are rev-vdW-DF2's. Its new cases are too few for a pass. Of 6 processes that grew the metal, it grew it in 3, but all of those are just old cases with one more dose. In 6 that grew an oxide or a nitride, it grew no metal, but nothing else either. For 7 precursors, its temperatures of decomposition were a mean 219 K from the published ones (42% of the absolute temperature; +162 K with its sign), or 120 K (23%; +40 K) if their carbon can become graphite, against 85 K for guessing their median. Many of the published ones are only upper bounds, and one is disputed. On the old cases, which are no test of the changes, it grew the metal in 19 of the 24 that did (RPBE in 4, and rev-vdW-DF2 in 2 if every adsorbate crowds every other), and wrongly in 3 of the 11 that didn't. It was off by 78 K (16%; +58 K) in 18 lowest reported temperatures of growth, against 47 K for guessing, and by 267 K (50%; +255 K) in 8 of decomposition, or 126 K (24%; +37 K) with graphite, against 86 K. Temperatures outside 50 to 650 °C count as those ends, and without graphite 9 of the 15 precursors didn't decompose below 650 °C. Most of the processes that grew the metal burn the ligands of Ru, Rh or Ir, and none confirms the model's growth from a chloride, or of a silicide or an aluminide. The model also missed our pass mark on published processes for Co, Cu, Ni, Pt, W and four nitrides, with no silicide or aluminide among them. They were listed beforehand, but the model was then changed after runs on closely related cycles, and a few weren't calculated. In rev-vdW-DF2 it grew the metal in 13 of 15 that did (7 if every adsorbate crowds every other, and 4 in RPBE), though two of those were only a Cu precursor's own decomposition. The count stayed at 13 until more of nitrogen's steps were added, which made it 14, but that came after these results had been seen, so the gain is no test. It grew the metal in just 2 of 12 more that had been set aside as poorer tests. It grew a conducting nitride in 2 of 10 that did, and only from 450 °C. Of 28 that gave an oxide, another nitride or nothing, it wrongly grew the conductor in 11 (4 with that crowding), and nothing in 14. With O₂ or O₃ as the only co-reactant, all 12 processes of Co, Cu, Ni and W really gave oxides, but it gave the metal in 7. It was off by a mean 122 K (23% of the absolute temperature; +89 K with its sign) in 11 lowest reported temperatures of growth, most of all on the nitrides, against 79 K for guessing their median. In 11 temperatures of decomposition, many only bounds and none on Cu or Ni, it was off by 264 K (51%; +264 K), or 135 K (26%; +84 K) with graphite, against 66 K. Those figures count as 650 °C the 2 that didn't grow below that, and the 7 that didn't decompose (1 with graphite)."], "members": [{"member": "Mo(110)", "note": "Perhaps lower in RPBE. The precursor's carbon has no sink in the model's main runs, so any that stays shuts the face, and limits the growth by assumption. A lack of deposition by the precursor alone, or a window's upper end, is therefore no sign that it's stable. In the other limit, if its carbon can also become graphite with no barrier, which may be too easy, the precursor alone first goes on depositing at 125 °C in rev-vdW-DF2. Only bare C atoms and chains become graphite, so any other fragments can jam the face, and delay that by over 100 K.", "rev-vdW-DF2": 398.0, "r²SCAN+rVV10": 423.0, "optB88-vdW": 398.0, "RPBE": 323.0}, {"member": "Mo(111)", "note": "The precursor's carbon has no sink in the model's main runs, so any that stays shuts the face, and limits the growth by assumption. A lack of deposition by the precursor alone, or a window's upper end, is therefore no sign that it's stable. In the other limit, if its carbon can also become graphite with no barrier, which may be too easy, the precursor alone first goes on depositing at 100 °C in rev-vdW-DF2. Only bare C atoms and chains become graphite, so any other fragments can jam the face, and delay that by over 100 K. In r²SCAN+rVV10 the equations couldn't be integrated at some temperatures up to 400 °C, which count as giving no growth.", "rev-vdW-DF2": 373.0, "r²SCAN+rVV10": 373.0, "optB88-vdW": 373.0, "RPBE": 498.0}, {"member": "Mo(321)", "note": "Perhaps lower in RPBE. In the model all sites are alike, and each fragment and top has the best place that was found, so on this face every site can act as the step's edge, and the terraces have no paths of their own. The precursor's carbon has no sink in the model's main runs, so any that stays shuts the face, and limits the growth by assumption. A lack of deposition by the precursor alone, or a window's upper end, is therefore no sign that it's stable. In the other limit, if its carbon can also become graphite with no barrier, which may be too easy, the precursor alone first goes on depositing at 100 °C in rev-vdW-DF2. Only bare C atoms and chains become graphite, so any other fragments can jam the face, and delay that by over 100 K. Near or below the simulated amounts of C*, DFT's layers rebuild the face or react, so their saturation is unsure, and a real face may go on reacting.", "rev-vdW-DF2": 373.0, "r²SCAN+rVV10": 423.0, "optB88-vdW": 373.0, "RPBE": 323.0}], "agreement": {"margin": 25.0, "all methods but RPBE": {"on_each_member's_sign": {"agree": 3, "disagree": 0}, "on_each_pair's_order": {"agree": 0, "disagree": 0, "too_close_to_tell": 3}}, "all methods": {"on_each_member's_sign": {"agree": 3, "disagree": 0}, "on_each_pair's_order": {"agree": 0, "disagree": 2, "too_close_to_tell": 1}}, "r²SCAN+rVV10 against rev-vdW-DF2": {"on_each_member's_sign": {"agree": 3, "disagree": 0}, "on_each_pair's_order": {"agree": 0, "disagree": 0, "too_close_to_tell": 3}, "mean_difference": 25.0, "mean_absolute_difference_as_percent_of_the_mean_size": 6.6, "mean_absolute_difference_in_changes_between_members_as_percent_of_their_mean_size": null}, "optB88-vdW against rev-vdW-DF2": {"on_each_member's_sign": {"agree": 3, "disagree": 0}, "on_each_pair's_order": {"agree": 0, "disagree": 0, "too_close_to_tell": 3}, "mean_difference": 0.0, "mean_absolute_difference_as_percent_of_the_mean_size": 0.0, "mean_absolute_difference_in_changes_between_members_as_percent_of_their_mean_size": null}, "RPBE against rev-vdW-DF2": {"on_each_member's_sign": {"agree": 3, "disagree": 0}, "on_each_pair's_order": {"agree": 0, "disagree": 0, "too_close_to_tell": 3}, "mean_difference": 0.0, "mean_absolute_difference_as_percent_of_the_mean_size": 21.9, "mean_absolute_difference_in_changes_between_members_as_percent_of_their_mean_size": null}}}, {"quantity": "the width of the film's window of self-limited growth up to 400 °C, in K (25 for each temperature in it)", "methods_and_checks": ["Our own mean-field simulations of thermal ALD on one face of the film, every 25 °C from 50 to 650 °C, with rate constants from plane-wave DFT: rev-vdW-DF2's structures and vibrations, and each functional's single points. Doses are 10 Pa of the precursor for 2 s and 100 Pa of each co-reactant for 10 s. optB88-vdW is close kin to rev-vdW-DF2, and RPBE has no dispersion, which can give a molecule a false barrier to landing. The model has only the film's own surface and buries free carbon only where a quantity says so, so it can miss the decomposition that ends a real window. It assumes that by-products never return, so that an uphill cycle can run, that a dose of Si or B limits itself, and that just one layer of a compound film can react in a cycle, and mixes freely. It also assumes that H and a co-reactant's own species don't crowd the precursor's, though in DFT's layers they do. Many windows rest on that, so a note gives rev-vdW-DF2's value with shared crowding where it differs. Each cycle has its own list of steps, whose choice can change a carbon-bearing precursor's growth hundreds of times, and decide whether there is any. A full layer can jam, since a step's products need their whole size in it, which can give a false lack of growth. Growth can be very sensitive to those sizes: making one residue 7% smaller cut one cycle's a hundredfold, and giving fragments that differ only in H their own sizes, in place of one, moved some onsets by over 200 K, in several functionals alike. Growth counts as the film's where it's near its composition, the precursor doesn't go on depositing with its residues, and no one foreign solid stays favoured, with over one atom a nm² of its foreign elements on the face, through all the doses (in unlimited growth, the precursor's) of the last cycle, or of most of the last ones where they swing. One usually is after some dose, so a real film may be impure. Growth doesn't count as self-limited where a longer dose of the precursor, or of a co-reactant with Al or Zn, was found to raise the deposit steeply, to several layers. All four functionals put every checked deposition from a halide, a carbonyl or RuO4 too far uphill, by about half of its enthalpy's mean size, so a lack of growth, or etching, may be false even where they agree. This model missed our pass mark against published processes (70% of each outcome right, and temperatures within 50 K, better than guessing their median and 75% in order). So did an earlier version, whose cases guided its changes. It ran at its own doses, on flat faces, and is fitted to no case, but wasn't built blind to any. Growth counted, self-limited or not, at any temperature that the paper tried, unless one foreign solid stayed favoured. The figures are rev-vdW-DF2's. Its new cases are too few for a pass. Of 6 processes that grew the metal, it grew it in 3, but all of those are just old cases with one more dose. In 6 that grew an oxide or a nitride, it grew no metal, but nothing else either. For 7 precursors, its temperatures of decomposition were a mean 219 K from the published ones (42% of the absolute temperature; +162 K with its sign), or 120 K (23%; +40 K) if their carbon can become graphite, against 85 K for guessing their median. Many of the published ones are only upper bounds, and one is disputed. On the old cases, which are no test of the changes, it grew the metal in 19 of the 24 that did (RPBE in 4, and rev-vdW-DF2 in 2 if every adsorbate crowds every other), and wrongly in 3 of the 11 that didn't. It was off by 78 K (16%; +58 K) in 18 lowest reported temperatures of growth, against 47 K for guessing, and by 267 K (50%; +255 K) in 8 of decomposition, or 126 K (24%; +37 K) with graphite, against 86 K. Temperatures outside 50 to 650 °C count as those ends, and without graphite 9 of the 15 precursors didn't decompose below 650 °C. Most of the processes that grew the metal burn the ligands of Ru, Rh or Ir, and none confirms the model's growth from a chloride, or of a silicide or an aluminide. The model also missed our pass mark on published processes for Co, Cu, Ni, Pt, W and four nitrides, with no silicide or aluminide among them. They were listed beforehand, but the model was then changed after runs on closely related cycles, and a few weren't calculated. In rev-vdW-DF2 it grew the metal in 13 of 15 that did (7 if every adsorbate crowds every other, and 4 in RPBE), though two of those were only a Cu precursor's own decomposition. The count stayed at 13 until more of nitrogen's steps were added, which made it 14, but that came after these results had been seen, so the gain is no test. It grew the metal in just 2 of 12 more that had been set aside as poorer tests. It grew a conducting nitride in 2 of 10 that did, and only from 450 °C. Of 28 that gave an oxide, another nitride or nothing, it wrongly grew the conductor in 11 (4 with that crowding), and nothing in 14. With O₂ or O₃ as the only co-reactant, all 12 processes of Co, Cu, Ni and W really gave oxides, but it gave the metal in 7. It was off by a mean 122 K (23% of the absolute temperature; +89 K with its sign) in 11 lowest reported temperatures of growth, most of all on the nitrides, against 79 K for guessing their median. In 11 temperatures of decomposition, many only bounds and none on Cu or Ni, it was off by 264 K (51%; +264 K), or 135 K (26%; +84 K) with graphite, against 66 K. Those figures count as 650 °C the 2 that didn't grow below that, and the 7 that didn't decompose (1 with graphite)."], "members": [{"member": "Mo(110)", "note": "The precursor's carbon has no sink in the model's main runs, so any that stays shuts the face, and limits the growth by assumption. A lack of deposition by the precursor alone, or a window's upper end, is therefore no sign that it's stable. In the other limit, if its carbon can also become graphite with no barrier, which may be too easy, the precursor alone first goes on depositing at 125 °C in rev-vdW-DF2. Only bare C atoms and chains become graphite, so any other fragments can jam the face, and delay that by over 100 K.", "rev-vdW-DF2": 0.0, "r²SCAN+rVV10": 0.0, "optB88-vdW": 0.0, "RPBE": 0.0}, {"member": "Mo(111)", "note": "The precursor's carbon has no sink in the model's main runs, so any that stays shuts the face, and limits the growth by assumption. A lack of deposition by the precursor alone, or a window's upper end, is therefore no sign that it's stable. In the other limit, if its carbon can also become graphite with no barrier, which may be too easy, the precursor alone first goes on depositing at 100 °C in rev-vdW-DF2. Only bare C atoms and chains become graphite, so any other fragments can jam the face, and delay that by over 100 K. In r²SCAN+rVV10 the equations couldn't be integrated at some temperatures up to 400 °C, which count as giving no growth.", "rev-vdW-DF2": 0.0, "r²SCAN+rVV10": 0.0, "optB88-vdW": 0.0, "RPBE": 0.0}, {"member": "Mo(321)", "note": "In the model all sites are alike, and each fragment and top has the best place that was found, so on this face every site can act as the step's edge, and the terraces have no paths of their own. The precursor's carbon has no sink in the model's main runs, so any that stays shuts the face, and limits the growth by assumption. A lack of deposition by the precursor alone, or a window's upper end, is therefore no sign that it's stable. In the other limit, if its carbon can also become graphite with no barrier, which may be too easy, the precursor alone first goes on depositing at 100 °C in rev-vdW-DF2. Only bare C atoms and chains become graphite, so any other fragments can jam the face, and delay that by over 100 K. Growth counts as self-limited at 150 to 225 °C in rev-vdW-DF2; 125 to 225 °C in optB88-vdW; 150 to 200 °C in RPBE, though it's unlimited at a lower temperature. Only thresholds tell the two apart, so it may still rise in step with the dose. Near or below the simulated amounts of C*, DFT's layers rebuild the face or react, so their saturation is unsure, and a real face may go on reacting.", "rev-vdW-DF2": 0.0, "r²SCAN+rVV10": 0.0, "optB88-vdW": 0.0, "RPBE": 0.0}], "agreement": {"margin": 25.0, "all methods but RPBE": {"on_each_member's_sign": {"agree": 0, "disagree": 0, "too_close_to_tell": 3}, "on_each_pair's_order": {"agree": 0, "disagree": 0, "too_close_to_tell": 3}}, "all methods": {"on_each_member's_sign": {"agree": 0, "disagree": 0, "too_close_to_tell": 3}, "on_each_pair's_order": {"agree": 0, "disagree": 0, "too_close_to_tell": 3}}, "r²SCAN+rVV10 against rev-vdW-DF2": {"on_each_member's_sign": {"agree": 0, "disagree": 0, "too_close_to_tell": 3}, "on_each_pair's_order": {"agree": 0, "disagree": 0, "too_close_to_tell": 3}, "mean_difference": 0.0, "mean_absolute_difference_as_percent_of_the_mean_size": null, "mean_absolute_difference_in_changes_between_members_as_percent_of_their_mean_size": null}, "optB88-vdW against rev-vdW-DF2": {"on_each_member's_sign": {"agree": 0, "disagree": 0, "too_close_to_tell": 3}, "on_each_pair's_order": {"agree": 0, "disagree": 0, "too_close_to_tell": 3}, "mean_difference": 0.0, "mean_absolute_difference_as_percent_of_the_mean_size": null, "mean_absolute_difference_in_changes_between_members_as_percent_of_their_mean_size": null}, "RPBE against rev-vdW-DF2": {"on_each_member's_sign": {"agree": 0, "disagree": 0, "too_close_to_tell": 3}, "on_each_pair's_order": {"agree": 0, "disagree": 0, "too_close_to_tell": 3}, "mean_difference": 0.0, "mean_absolute_difference_as_percent_of_the_mean_size": null, "mean_absolute_difference_in_changes_between_members_as_percent_of_their_mean_size": null}}}]}